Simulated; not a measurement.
{"material": "amorphous Ge₂₇Ga₆Si₆Te₅₁.₂Se₉.₈", "family": "chalcogenide glasses", "design": {"Ge": 27, "As": 0, "Sb": 0, "Si": 6, "Ga": 6, "chalcogens": {"Te": 84, "Se": 16}}, "nominal_atomic_percent": {"Ge": 27, "Ga": 6, "Si": 6, "Te": 51.24, "Se": 9.76}, "method": "One small cell of this glass, which a learned potential quenched from the melt. r²SCAN-D3 in the DFT code relaxed the atoms without spin, in a cell whose volume the potential had set, and HSE06 was run on the result. A gap lies between a cell's highest filled and lowest empty levels at Γ. The gap without tail states leaves about four orbitals per hundred atoms out of each band. The formation energy is from the elements' crystals, with no correction. The quench is many orders of magnitude faster than any real melt's, and the glass has no hydrogen or pores, so a deposited film may be denser or lighter. This composition may crystallise or unmix when it is really melted. In tests r²SCAN-D3 lowered the potential's resting cells by 20 to 75 meV/atom, so the potential's structures are approximate.", "check_against_measurements": "None of these values has been checked against measurements.", "atoms_in_the_cell": {"Ga": 6, "Ge": 22, "Se": 8, "Si": 5, "Te": 42}, "shows_crystalline_order": false, "formation_energy_ev_per_atom": -0.065, "r2scan_gap_ev": 0.601, "r2scan_gap_without_tail_states_ev": 1.205, "hse06_gap_ev": 0.933, "hse06_gap_without_tail_states_ev": 1.586, "relaxation": {"converged": true, "steps": 18, "energy_change_ev": -2.349, "largest_force_left_ev_per_angstrom": 0.044}, "structure_from_the_learned_potential": {"cubic_cell_side_angstrom": 13.96, "positions_angstrom": {"Ga": [[10.192, 4.463, 11.837], [0.89, 8.169, 7.425], [8.041, 6.995, 11.209], [4.256, 6.8, 9.319], [13.476, 11.208, 9.668], [8.622, 11.669, 13.569]], "Ge": [[1.846, 13.761, 1.09], [12.892, 5.396, 5.094], [3.203, 3.344, 1.729], [1.068, 0.837, 7.994], [10.824, 7.454, 9.041], [10.432, 6.818, 2.243], [7.064, 3.793, 0.341], [9.876, 11.587, 9.869], [4.375, 5.64, 12.469], [5.148, 11.756, 5.351], [11.431, 1.128, 9.457], [3.48, 4.772, 6.016], [1.13, 5.751, 0.675], [1.192, 7.171, 10.886], [0.169, 13.487, 4.25], [0.942, 5.802, 3.234], [7.341, 13.257, 7.702], [6.162, 7.883, 6.012], [4.163, 12.792, 9.558], [9.478, 0.816, 1.399], [4.093, 1.263, 5.002], [1.912, 11.453, 12.637]], "Se": [[12.478, 5.317, 11.813], [11.873, 12.806, 10.63], [1.706, 3.569, 13.848], [2.593, 8.606, 9.171], [5.531, 5.94, 7.507], [5.671, 7.53, 11.211], [5.384, 10.168, 3.532], [13.887, 0.702, 2.179]], "Si": [[7.257, 10.764, 2.374], [8.061, 1.28, 11.012], [12.805, 5.927, 0.01], [10.907, 11.972, 2.876], [9.57, 6.622, 5.625]], "Te": [[5.529, 3.623, 4.717], [12.61, 9.573, 7.813], [13.893, 2.117, 9.948], [9.83, 9.018, 11.011], [13.01, 11.139, 3.999], [11.152, 11.951, 0.349], [1.352, 0.038, 12.501], [4.21, 11.022, 11.592], [13.893, 9.904, 11.867], [8.689, 5.827, 13.575], [3.419, 1.979, 7.585], [9.718, 12.131, 7.342], [7.577, 6.414, 4.106], [12.018, 8.23, 0.549], [7.848, 1.858, 8.58], [0.367, 5.628, 7.363], [10.42, 0.254, 3.859], [9.239, 10.324, 3.849], [7.526, 9.397, 0.295], [7.172, 13.089, 1.348], [11.669, 7.782, 4.654], [6.652, 13.892, 5.122], [10.345, 1.827, 12.042], [5.091, 5.213, 1.492], [1.612, 12.227, 8.462], [10.551, 4.374, 6.134], [13.171, 1.015, 6.16], [5.471, 10.972, 7.851], [2.678, 12.721, 4.841], [2.572, 7.559, 13.335], [8.078, 2.824, 2.52], [2.791, 4.837, 10.269], [8.716, 8.198, 7.379], [8.944, 5.116, 9.619], [1.726, 3.359, 3.936], [7.754, 12.66, 11.162], [6.139, 2.326, 12.282], [1.918, 9.163, 5.21], [2.061, 11.178, 1.255], [4.143, 0.929, 1.72], [11.808, 4.482, 1.844], [3.233, 6.996, 4.119]]}}, "structure_relaxed_by_dft": {"cubic_cell_side_angstrom": 13.96, "positions_angstrom": {"Ga": [[10.175, 4.504, 11.521], [0.998, 8.11, 7.365], [7.694, 6.683, 10.994], [4.238, 6.863, 9.252], [13.566, 11.138, 9.785], [8.958, 11.764, 13.852]], "Ge": [[1.836, 13.862, 1.069], [12.712, 4.877, 5.152], [3.208, 3.449, 1.646], [1.012, 0.842, 8.095], [11.089, 7.501, 9.023], [10.358, 6.308, 2.127], [7.115, 3.819, 0.371], [9.838, 11.533, 9.959], [3.937, 5.207, 12.405], [5.159, 10.394, 5.623], [11.326, 0.965, 9.328], [3.129, 4.784, 5.75], [1.023, 5.986, 0.42], [1.112, 7.371, 10.845], [0.276, 13.569, 4.289], [0.881, 6.379, 2.963], [7.223, 13.142, 7.722], [6.465, 8.047, 6.228], [4.002, 13.019, 10.182], [9.608, 0.992, 1.541], [4.29, 1.069, 5.633], [1.852, 11.465, 12.864]], "Se": [[12.434, 5.345, 11.464], [11.852, 12.721, 10.659], [1.897, 3.827, 13.573], [2.556, 8.696, 9.189], [5.386, 6.172, 7.289], [5.613, 7.706, 11.085], [5.457, 9.918, 3.171], [13.886, 0.749, 2.215]], "Si": [[7.386, 10.71, 2.34], [8.083, 1.225, 11.165], [12.705, 5.876, 13.683], [10.999, 12.092, 3.062], [9.606, 6.524, 5.491]], "Te": [[5.238, 3.311, 4.795], [12.721, 9.598, 7.848], [13.657, 2.247, 9.814], [9.992, 9.112, 11.031], [13.055, 11.234, 4.225], [11.428, 12.134, 0.562], [1.244, 0.024, 12.499], [4.135, 10.952, 11.832], [13.89, 9.868, 12.03], [8.677, 5.792, 13.348], [3.343, 2.007, 7.871], [9.628, 12.159, 7.451], [7.513, 6.767, 4.107], [11.66, 8.014, 0.442], [7.414, 1.597, 8.764], [0.068, 5.706, 7.414], [10.462, 0.428, 4.007], [9.339, 10.363, 3.897], [7.694, 9.508, 0.161], [7.339, 13.141, 1.477], [11.778, 7.315, 4.349], [6.558, 13.652, 5.266], [10.416, 1.883, 11.918], [5.143, 5.245, 1.4], [1.695, 12.282, 8.607], [10.211, 4.169, 6.045], [13.245, 1.105, 6.17], [5.693, 11.361, 8.801], [2.792, 13.001, 4.709], [2.696, 7.604, 13.125], [8.199, 3.026, 2.539], [2.656, 4.917, 10.023], [9.093, 8.31, 7.2], [8.838, 5.101, 9.364], [1.409, 3.845, 3.575], [7.913, 12.625, 11.516], [6.166, 2.326, 12.351], [2.469, 9.186, 5.298], [2.195, 11.337, 1.473], [4.125, 1.056, 1.544], [11.89, 4.159, 1.354], [3.402, 6.964, 3.885]]}}, "run_times": ["a learned potential's quench at 0.5 K/ps in LAMMPS, 4 melts to a run, 4 runs (400 atoms): 7,410 to 7,711 s each on 4 vCPUs (Intel Xeon).", "a learned potential's quench of 6 small cells in LAMMPS (80 atoms): 229 s on 4 vCPUs (Intel Xeon).", "r²SCAN-D3 relaxation, 6 runs (78 to 83 atoms): 102 to 400 s each on 16 vCPUs (AMD EPYC, Intel Xeon).", "r²SCAN-D3 single point, 6 runs (78 to 83 atoms): 10 to 13 s each on 16 vCPUs (AMD EPYC).", "HSE06 single point, 6 runs (78 to 83 atoms): 29 to 63 s each on 16 vCPUs (AMD EPYC, Intel Xeon)."]}